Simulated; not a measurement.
{"material": "R-3m KErS₂(10-14) on Pnma SrCaSn(001)", "family": "junctions of semiconductors and insulators", "design": {"substrate": "SrCaSn", "film": "KErS2", "fit": 1}, "method": "One abrupt interface between two stoichiometric slabs in vacuum, at 0 K, with the film strained to the substrate. Indices are on the axes of each space group's standard setting. Each crystal was relaxed beforehand in r²SCAN+rVV10 in VASP. The learned potential PET-MAD ranked its faces and endings, and with D3 chose the arrangement, and but for magnetic metals and some other magnets set the film's thinning and inner displacements and each slab's far face, which DFT holds as they are. r²SCAN+rVV10 in our DFT code (PAW, 480 eV, dipole correction) relaxed up to 6 Å on each side of the interface, and the same atoms of each slab alone, for up to three pairs of endings. The values are those of the pair with the highest work of separation less the cost of its two cuts, which is the potential's less what the bare slabs gain in DFT. Band edges are those of the unstrained bulk crystals in HSE06, plus any spin–orbit shift from r²SCAN in VASP, lined up by the atoms' potentials in each slab's middle, and followed to the interface along any field there.", "check_against_measurements": {"summary": "The valence offsets were compared with published measurements on 103 pairs, whatever face was measured, and the conduction offsets on 40, many of them derived from measured gaps. They were 0.91 and 0.93 eV off (root mean square). Half of the valence offsets were within 0.38 eV, but 19 missed by over 1 eV, and the worst by 3.9 eV. Sorted afterwards, those with a face that is said to be made neutral by a partly filled plane, or with a warning of a field, did no better than predicting no change, and those with a gap of over 6 eV were about 1.2 eV off. The work and the dipole are unchecked. About a fifth of the library was added after this comparison: most of its magnets, ordered alloys and semimetals, every crystal of over 24 atoms, and those with Pr, Nd or a noble gas.", "properties": {"valence offset": {"bar": "missed, with a mean error in a change of 0.92 eV, against a bar of 0.35 and 1.76 for predicting no change", "least_change_taken_as_resolved": "0.95 eV"}, "conduction offset": {"bar": "missed, with a mean error in a change of 0.70 eV, against a bar of 0.35 and 1.42 for predicting no change", "least_change_taken_as_resolved": "0.95 eV"}}}, "known_limit": "Where our DFT code holds a lanthanide's 4f shell in the core, it uses pslibrary's PAW files with an added f projector. That projector was set by agreement with VASP, so a repeat in VASP isn't wholly independent.", "warnings": ["The 4f electrons of Er are held in the core, as for a trivalent atom, by pslibrary's PAW files with an added f projector that was set by agreement with VASP.", "Nothing tests how far the two crystals would react in time, or whether this interface could be grown. Other faces, endings or oxygen contents can give very different values."], "substrate": {"formula": "SrCaSn", "space_group": "Pnma", "lattice_lengths_A": [8.417, 5.141, 9.607], "face": "(001)", "cells_in_the_ending": 1, "outer_planes_before_relaxing": "Sr, Sn at 0.7 Å, Ca at 1.1 Å, Ca at 2.4 Å", "on_the_relaxed_bare_face": "each element's outermost atom lies at a depth of 0.0 Å for Sr, 0.7 Å for Sn and 0.9 Å for Ca", "hse06_gap_eV": 0.62, "r2scan_rvv10_gap_without_spin_orbit_coupling_eV": 0.57, "spin_orbit_coupling_included": true, "bare_ionisation_energy_eV": 2.74, "bare_electron_affinity_eV": 2.12}, "film": {"formula": "KErS2", "space_group": "R-3m", "lattice_lengths_A": [3.98, 3.98, 21.797], "face": "(10-14)", "cells_in_the_ending": 1, "outer_planes_before_relaxing": "KErS, S at 0.4 Å, KErS at 3.0 Å", "on_the_relaxed_bare_face": "each element's outermost atom lies at a depth of 0.0 Å for K, 0.1 Å for S and 0.5 Å for Er", "note": "The lattice lengths are the unstrained crystal's, and the bare levels the strained film's.", "hse06_gap_eV": 3.2, "r2scan_rvv10_gap_without_spin_orbit_coupling_eV": 2.67, "spin_orbit_coupling_included": true, "bare_ionisation_energy_eV": 5.2, "bare_electron_affinity_eV": 2.0}, "fit": "4 cells of KErS₂(10-14) on 3 of SrCaSn(001), with [20-2-1] along [100], in 129.8 Å² and 202 atoms; the film is strained by −2.1% and −3.1% in the plane and +1.2% along its normal", "values": {"valence_offset_eV": -2.64, "conduction_offset_eV": -0.06, "work_of_separation_J_per_m2": 0.69, "shortest_distance_across_A": 2.89, "interface_dipole_eV": -0.18, "alignment": "between types I and II, as the two conduction edges are nearly level"}, "standard_errors": {}, "definitions": {"valence_offset_eV": "The film's valence edge less the substrate's.", "conduction_offset_eV": "The film's conduction edge less the substrate's.", "work_of_separation_J_per_m2": "The energy to part the interface into two relaxed slabs, with the film still strained.", "shortest_distance_across_A": "The shortest distance between an atom of the substrate and one of the film.", "interface_dipole_eV": "How far joining raises the film's levels against the substrate's, from where a common vacuum level puts them."}, "search": ["the learned potential PET-MAD, with D3's dispersion, relaxed 32 placings, and has a work of separation of 0.82 J/m² for this one", "SrCaSn ends, before relaxing and in one cell of its face, in Sr, Sn at 0.7 Å, Ca at 1.1 Å, Ca at 2.4 Å", "KErS₂ ends, before relaxing and in one cell of its face, in KErS, S at 0.4 Å, KErS at 3.0 Å", "the potential has no spin, and was given Y in place of Er"], "other_endings": [], "bonding": "shortest distance across 2.89 Å (S–Ca, the film's atom first); contacts within 1.17 times their covalent radii and 0.7 Å of both atoms' shortest: S–Ca 2.3 per nm² at 2.89–3.00 Å, S–Sr 2.3 per nm² at 3.01–3.15 Å, Er–Sn 3.1 per nm² at 3.18–3.75 Å, K–Sr 2.3 per nm² at 3.32–3.67 Å, Er–Ca 0.8 per nm² at 3.64 Å, Er–Sr 0.8 per nm² at 3.81 Å", "structure": {"cell_A": [[0.0, 8.417, 0.0], [-15.423, 0.0, 0.0], [0.0, 0.0, 56.0]], "symbols": "Sr Sn Ca Ca Sn Sr Sr Sn Ca Ca Sn Sr Sr Sn Ca Ca Sn Sr Sr Sn Ca Ca Sn Sr Sr Sn Ca Ca Sn Sr Sr Sn Ca Ca Sn Sr Sr Sn Ca Ca Sn Sr Sr Sn Ca Ca Sn Sr Sr Sn Ca Ca Sn Sr Sr Sn Ca Ca Sn Sr Sr Sn Ca Ca Sn Sr Sr Sn Ca Ca Sn Sr Sr Sn Ca Ca Sn Sr Sr Sn Ca Ca Sn Sr Sr Sn Ca Ca Sn Sr S K Er S S K Er S S K Er S S K Er S S K Er S S K Er S S K Er S S K Er S S K Er S S K Er S S K Er S S K Er S S K Er S S K Er S S K Er S S K Er S S K Er S S K Er S S K Er S S K Er S S K Er S S K Er S S K Er S S K Er S S K Er S S K Er S S K Er S S K Er S", "substrate_atoms": 90, "positions_from_the_learned_potential_A": [[-6.43, 3.98, 6.52], [-9.0, 2.07, 7.25], [-9.0, 7.35, 7.35], [-6.43, 1.18, 8.81], [-6.43, 6.39, 9.08], [-9.0, 4.06, 9.9], [-9.0, 8.27, 11.15], [-6.43, 2.22, 11.88], [-6.43, 5.46, 12.25], [-9.0, 2.95, 13.62], [-9.0, 6.2, 13.99], [-6.43, 0.18, 14.69], [-6.43, 4.39, 15.99], [-9.0, 1.99, 16.69], [-9.0, 7.16, 17.06], [-6.43, 1.25, 18.42], [-6.43, 6.43, 18.79], [-9.0, 4.03, 19.49], [-9.0, 8.24, 20.79], [-6.43, 2.22, 21.49], [-6.43, 5.46, 21.86], [-9.0, 2.95, 23.22], [-9.0, 6.2, 23.59], [-6.42, 0.16, 24.39], [-6.43, 4.29, 25.53], [-9.0, 1.99, 26.26], [-9.0, 7.26, 26.64], [-6.49, 1.0, 28.34], [-6.44, 6.26, 28.1], [-8.97, 4.3, 28.78], [-1.28, 3.98, 6.52], [-3.85, 2.07, 7.25], [-3.86, 7.35, 7.35], [-1.29, 1.18, 8.81], [-1.29, 6.39, 9.08], [-3.86, 4.06, 9.9], [-3.85, 8.27, 11.15], [-1.29, 2.22, 11.88], [-1.29, 5.46, 12.25], [-3.86, 2.95, 13.62], [-3.86, 6.2, 13.99], [-1.29, 0.18, 14.69], [-1.29, 4.39, 15.99], [-3.86, 1.99, 16.69], [-3.86, 7.16, 17.06], [-1.29, 1.25, 18.42], [-1.29, 6.43, 18.79], [-3.86, 4.03, 19.49], [-3.86, 8.24, 20.79], [-1.29, 2.22, 21.49], [-1.29, 5.46, 21.86], [-3.86, 2.95, 23.22], [-3.86, 6.2, 23.59], [-1.3, 0.18, 24.37], [-1.29, 4.34, 25.65], [-3.87, 2.0, 26.32], [-3.82, 7.25, 26.7], [-1.27, 1.09, 28.28], [-1.27, 6.34, 28.34], [-4.01, 4.29, 28.88], [-11.57, 3.98, 6.52], [-14.14, 2.07, 7.25], [-14.14, 7.35, 7.35], [-11.57, 1.18, 8.81], [-11.57, 6.39, 9.08], [-14.14, 4.06, 9.9], [-14.14, 8.27, 11.15], [-11.57, 2.22, 11.88], [-11.57, 5.46, 12.25], [-14.14, 2.95, 13.62], [-14.14, 6.2, 13.99], [-11.57, 0.18, 14.69], [-11.57, 4.39, 15.99], [-14.14, 1.99, 16.69], [-14.14, 7.16, 17.06], [-11.57, 1.25, 18.42], [-11.57, 6.43, 18.79], [-14.14, 4.03, 19.49], [-14.14, 8.24, 20.79], [-11.57, 2.22, 21.49], [-11.57, 5.46, 21.86], [-14.14, 2.95, 23.22], [-14.14, 6.2, 23.59], [-11.56, 0.16, 24.38], [-11.56, 4.3, 25.55], [-14.13, 2.0, 26.37], [-14.17, 7.22, 26.67], [-11.55, 1.03, 28.27], [-11.54, 6.3, 28.13], [-13.99, 4.33, 28.95], [-1.05, 3.06, 49.46], [-14.55, 0.68, 49.48], [-14.55, 4.81, 49.03], [-1.05, 6.73, 49.05], [-14.55, 4.89, 46.37], [-1.05, 2.54, 46.3], [-1.06, 6.81, 46.28], [-14.55, 0.24, 46.08], [-1.06, 6.76, 43.5], [-14.55, 4.41, 43.29], [-14.55, 0.2, 43.29], [-1.06, 2.06, 43.08], [-14.55, 0.15, 40.55], [-1.06, 6.21, 40.34], [-1.06, 2.0, 40.34], [-14.55, 3.86, 40.13], [-1.06, 1.95, 37.61], [-14.55, 8.02, 37.4], [-14.55, 3.81, 37.4], [-1.06, 5.66, 37.18], [-14.55, 3.71, 34.7], [-1.06, 1.33, 34.52], [-1.05, 5.61, 34.42], [-14.55, 7.49, 34.05], [-1.01, 5.34, 31.72], [-14.56, 2.91, 31.92], [-14.61, 7.31, 31.26], [-1.05, 0.83, 31.07], [-4.91, 3.06, 49.46], [-2.98, 0.68, 49.48], [-2.98, 4.81, 49.03], [-4.91, 6.73, 49.05], [-2.98, 4.89, 46.37], [-4.91, 2.54, 46.3], [-4.91, 6.81, 46.28], [-2.98, 0.24, 46.08], [-4.91, 6.76, 43.5], [-2.98, 4.41, 43.29], [-2.98, 0.2, 43.29], [-4.91, 2.06, 43.08], [-2.98, 0.15, 40.55], [-4.91, 6.21, 40.34], [-4.91, 2.0, 40.34], [-2.98, 3.86, 40.13], [-4.91, 1.95, 37.61], [-2.98, 8.02, 37.4], [-2.98, 3.81, 37.4], [-4.91, 5.66, 37.18], [-2.99, 3.71, 34.67], [-4.92, 1.33, 34.48], [-4.9, 5.6, 34.39], [-2.99, 7.47, 34.03], [-4.81, 5.33, 31.6], [-2.94, 2.95, 31.84], [-2.91, 7.28, 31.21], [-4.89, 0.75, 30.77], [-8.76, 3.06, 49.46], [-6.83, 0.68, 49.48], [-6.84, 4.81, 49.03], [-8.77, 6.73, 49.05], [-6.84, 4.89, 46.37], [-8.76, 2.54, 46.3], [-8.77, 6.81, 46.28], [-6.84, 0.24, 46.08], [-8.77, 6.76, 43.5], [-6.84, 4.41, 43.29], [-6.84, 0.2, 43.29], [-8.77, 2.06, 43.08], [-6.84, 0.15, 40.55], [-8.77, 6.21, 40.34], [-8.77, 2.0, 40.34], [-6.84, 3.86, 40.13], [-8.77, 1.95, 37.61], [-6.84, 8.02, 37.4], [-6.84, 3.81, 37.4], [-8.77, 5.66, 37.18], [-6.84, 3.71, 34.62], [-8.76, 1.33, 34.47], [-8.77, 5.6, 34.38], [-6.84, 7.45, 33.97], [-8.79, 5.33, 31.57], [-6.81, 2.96, 31.7], [-6.81, 7.22, 31.13], [-8.74, 0.71, 30.56], [-12.62, 3.06, 49.46], [-10.69, 0.68, 49.48], [-10.69, 4.81, 49.03], [-12.62, 6.73, 49.05], [-10.69, 4.89, 46.37], [-12.62, 2.54, 46.3], [-12.62, 6.81, 46.28], [-10.7, 0.24, 46.08], [-12.62, 6.76, 43.5], [-10.7, 4.41, 43.29], [-10.7, 0.2, 43.29], [-12.62, 2.06, 43.08], [-10.69, 0.15, 40.55], [-12.62, 6.21, 40.34], [-12.62, 2.0, 40.34], [-10.7, 3.86, 40.13], [-12.62, 1.95, 37.61], [-10.7, 8.02, 37.4], [-10.7, 3.81, 37.4], [-12.62, 5.66, 37.18], [-10.69, 3.71, 34.63], [-12.6, 1.34, 34.5], [-12.63, 5.6, 34.39], [-10.69, 7.45, 33.97], [-12.73, 5.34, 31.61], [-10.71, 2.96, 31.72], [-10.75, 7.24, 31.13], [-12.63, 0.79, 30.9]], "relaxed_positions_A": [[-6.43, 3.98, 6.52], [-9.0, 2.07, 7.25], [-9.0, 7.35, 7.35], [-6.43, 1.18, 8.81], [-6.43, 6.39, 9.08], [-9.0, 4.06, 9.9], [-9.0, 8.27, 11.15], [-6.43, 2.22, 11.88], [-6.43, 5.46, 12.25], [-9.0, 2.95, 13.62], [-9.0, 6.2, 13.99], [-6.43, 0.18, 14.69], [-6.43, 4.39, 15.99], [-9.0, 1.99, 16.69], [-9.0, 7.16, 17.06], [-6.43, 1.25, 18.42], [-6.43, 6.43, 18.79], [-9.0, 4.03, 19.49], [-9.0, 8.24, 20.79], [-6.43, 2.22, 21.49], [-6.43, 5.46, 21.86], [-9.0, 2.95, 23.22], [-9.0, 6.2, 23.59], [-6.42, 0.17, 24.34], [-6.44, 4.32, 25.5], [-9.0, 2.01, 26.32], [-9.0, 7.3, 26.6], [-6.41, 1.03, 28.3], [-6.45, 6.34, 28.1], [-8.96, 4.35, 28.71], [-1.28, 3.98, 6.52], [-3.85, 2.07, 7.25], [-3.86, 7.35, 7.35], [-1.29, 1.18, 8.81], [-1.29, 6.39, 9.08], [-3.86, 4.06, 9.9], [-3.85, 8.27, 11.15], [-1.29, 2.22, 11.88], [-1.29, 5.46, 12.25], [-3.86, 2.95, 13.62], [-3.86, 6.2, 13.99], [-1.29, 0.18, 14.69], [-1.29, 4.39, 15.99], [-3.86, 1.99, 16.69], [-3.86, 7.16, 17.06], [-1.29, 1.25, 18.42], [-1.29, 6.43, 18.79], [-3.86, 4.03, 19.49], [-3.86, 8.24, 20.79], [-1.29, 2.22, 21.49], [-1.29, 5.46, 21.86], [-3.86, 2.95, 23.22], [-3.86, 6.2, 23.59], [-1.29, 0.18, 24.32], [-1.29, 4.34, 25.59], [-3.86, 2.01, 26.36], [-3.81, 7.28, 26.63], [-1.27, 1.1, 28.24], [-1.29, 6.37, 28.32], [-4.0, 4.36, 28.79], [-11.57, 3.98, 6.52], [-14.14, 2.07, 7.25], [-14.14, 7.35, 7.35], [-11.57, 1.18, 8.81], [-11.57, 6.39, 9.08], [-14.14, 4.06, 9.9], [-14.14, 8.27, 11.15], [-11.57, 2.22, 11.88], [-11.57, 5.46, 12.25], [-14.14, 2.95, 13.62], [-14.14, 6.2, 13.99], [-11.57, 0.18, 14.69], [-11.57, 4.39, 15.99], [-14.14, 1.99, 16.69], [-14.14, 7.16, 17.06], [-11.57, 1.25, 18.42], [-11.57, 6.43, 18.79], [-14.14, 4.03, 19.49], [-14.14, 8.24, 20.79], [-11.57, 2.22, 21.49], [-11.57, 5.46, 21.86], [-14.14, 2.95, 23.22], [-14.14, 6.2, 23.59], [-11.57, 0.16, 24.33], [-11.56, 4.33, 25.53], [-14.14, 2.03, 26.4], [-14.17, 7.25, 26.65], [-11.62, 1.06, 28.25], [-11.53, 6.35, 28.15], [-14.03, 4.39, 28.89], [-1.05, 3.01, 49.35], [-14.54, 0.63, 49.37], [-14.55, 4.77, 48.92], [-1.05, 6.68, 48.94], [-14.55, 4.84, 46.26], [-1.05, 2.49, 46.18], [-1.05, 6.76, 46.17], [-14.55, 0.2, 45.97], [-1.05, 6.72, 43.39], [-14.55, 4.36, 43.18], [-14.55, 0.15, 43.18], [-1.05, 2.01, 42.97], [-14.55, 0.1, 40.44], [-1.05, 6.17, 40.23], [-1.05, 1.96, 40.23], [-14.55, 3.81, 40.02], [-1.05, 1.91, 37.5], [-14.55, 7.97, 37.28], [-14.55, 3.76, 37.28], [-1.05, 5.62, 37.07], [-14.55, 3.69, 34.63], [-1.06, 1.3, 34.41], [-1.05, 5.57, 34.35], [-14.55, 7.42, 34.03], [-1.0, 5.34, 31.7], [-14.57, 2.92, 31.83], [-14.6, 7.3, 31.27], [-1.06, 0.78, 31.1], [-4.91, 3.01, 49.35], [-2.98, 0.63, 49.37], [-2.98, 4.77, 48.92], [-4.91, 6.68, 48.94], [-2.98, 4.84, 46.26], [-4.91, 2.49, 46.18], [-4.91, 6.76, 46.17], [-2.98, 0.2, 45.97], [-4.91, 6.72, 43.39], [-2.98, 4.36, 43.18], [-2.98, 0.15, 43.18], [-4.91, 2.01, 42.97], [-2.98, 0.1, 40.44], [-4.91, 6.17, 40.23], [-4.91, 1.96, 40.23], [-2.98, 3.81, 40.02], [-4.91, 1.91, 37.5], [-2.98, 7.97, 37.28], [-2.98, 3.76, 37.28], [-4.91, 5.62, 37.07], [-2.98, 3.68, 34.61], [-4.93, 1.29, 34.32], [-4.9, 5.55, 34.31], [-2.98, 7.4, 34.01], [-4.8, 5.34, 31.57], [-2.93, 2.96, 31.74], [-2.91, 7.27, 31.22], [-4.91, 0.7, 30.88], [-8.76, 3.01, 49.35], [-6.83, 0.63, 49.37], [-6.84, 4.77, 48.92], [-8.76, 6.68, 48.94], [-6.84, 4.84, 46.26], [-8.76, 2.49, 46.18], [-8.76, 6.76, 46.17], [-6.84, 0.2, 45.97], [-8.76, 6.72, 43.39], [-6.84, 4.36, 43.18], [-6.84, 0.15, 43.18], [-8.76, 2.01, 42.97], [-6.84, 0.1, 40.44], [-8.76, 6.17, 40.23], [-8.76, 1.96, 40.23], [-6.84, 3.81, 40.02], [-8.76, 1.91, 37.5], [-6.84, 7.97, 37.28], [-6.84, 3.76, 37.28], [-8.76, 5.62, 37.07], [-6.84, 3.68, 34.56], [-8.76, 1.28, 34.28], [-8.77, 5.55, 34.3], [-6.83, 7.36, 33.97], [-8.79, 5.34, 31.55], [-6.82, 3.0, 31.6], [-6.81, 7.2, 31.13], [-8.75, 0.65, 30.78], [-12.62, 3.01, 49.35], [-10.69, 0.63, 49.37], [-10.69, 4.77, 48.92], [-12.62, 6.68, 48.94], [-10.69, 4.84, 46.26], [-12.62, 2.49, 46.18], [-12.62, 6.76, 46.17], [-10.69, 0.2, 45.97], [-12.62, 6.72, 43.39], [-10.69, 4.36, 43.18], [-10.69, 0.15, 43.18], [-12.62, 2.01, 42.97], [-10.69, 0.1, 40.44], [-12.62, 6.17, 40.23], [-12.62, 1.96, 40.23], [-10.69, 3.81, 40.02], [-12.62, 1.91, 37.5], [-10.69, 7.97, 37.28], [-10.69, 3.76, 37.28], [-12.62, 5.62, 37.07], [-10.69, 3.68, 34.57], [-12.59, 1.3, 34.36], [-12.63, 5.56, 34.32], [-10.7, 7.37, 33.97], [-12.74, 5.35, 31.6], [-10.73, 2.99, 31.61], [-10.74, 7.22, 31.14], [-12.62, 0.73, 30.98]], "largest_force_eV_per_A": 0.031}, "run_times": ["structure search with the learned potential PET-MAD and D3 (202 atoms): 265 s on 16 vCPUs (AMD EPYC).", "r²SCAN+rVV10 potentials and edges of a bulk crystal in our DFT code, 2 runs (4 to 12 atoms): 4 to 11 s each on 16 vCPUs (AMD EPYC).", "HSE06 band edges of a bulk crystal in our DFT code (12 atoms): 14 s on 16 vCPUs (AMD EPYC).", "HSE06 band edges of a bulk crystal in our DFT code (4 atoms): 20 s on 16 vCPUs (AMD EPYC).", "r²SCAN+rVV10 relaxation of a slab in our DFT code, 3 runs (90 to 202 atoms): 157 to 1,457 s each on 16 vCPUs (AMD EPYC, Intel Xeon).", "r²SCAN+rVV10 single point of a slab in our DFT code (202 atoms): 208 s on 60 vCPUs (AMD EPYC).", "r²SCAN+rVV10 single point of a slab in our DFT code, 2 runs (90 to 112 atoms): 90 to 130 s each on 16 vCPUs (AMD EPYC)."]}